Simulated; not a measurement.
{"property": "local vibrational modes of a defect", "host": "zinc-blende InP", "formula": "InP", "defect": "N on a site of P paired with an interstitial H", "symbol": "N_P–H_i", "charge": "+1", "space_group_of_the_host": "F-43m", "series": ["Local modes of an interstitial H paired with another defect, in zinc-blende InP", "Local modes of N_P–H_i in zinc-blende InP, by charge", "Local modes of N_P–H_i(+1) across hosts"], "method": "Every value is calculated by DFT, and not measured, in the plane-wave PAW program VASP 6.6.1, and is in the meta-GGA r²SCAN unless it's under another method's name. The cell has 64 sites, on the lattice of r²SCAN in our DFT code, with a shifted 2×2×2 k-mesh, a cutoff of 500 eV and the PAW files H_GW, In_d, N_GW_new and P_GW. Its charge has a uniform background, and its forces no correction for that. Each run began with a rough one in PBEsol, from neutral atoms, whose mismatch in charge can set off a BRMIX warning there. The form and spin that it starts from were the lowest at this charge in HSE06, in a search of many sites, shapes and spins in our DFT code, on an earlier build, in which this charge is stable for some Fermi levels. That leaves out states whose carrier spreads into the host's bands. Such a search misses a lower form in about 4% of cases. r²SCAN relaxed that start, and moved each light atom (H#1 and N#2) by ±0.02 Å along three axes. The other force constants began as the perfect supercell's in r²SCAN, with guessed springs for new bonds. Those that a local mode needs were then calculated, by further moves along it, until at least 95% of it lay along calculated moves. That analysis is by our own code. To compare methods, r²SCAN, the screened hybrid HSE06 and the GGAs PBEsol and RPBE were each set to relax the defect in a cell of 64 sites with one k-point, and to move it there along the highest of those modes, up to three (only the highest of a degenerate set), allowing for a small change in their shape. All keep that one lattice. Each method's own would change its values. A stretch's anharmonic levels solve Schrödinger's equation on r²SCAN's curve along that mode alone. That leaves out its coupling to bends, rotation and the neighbours' own motion, which matters most for H between two atoms or in a strong hydrogen bond. There is no dispersion term, spin–orbit coupling, temperature or zero-point expansion of the lattice.", "lab_check": "For modes of H, r²SCAN passed a check against 43 measured lines, mostly stretches, in Si, Ge, III–V and II–VI compounds and oxides. Taking the anharmonic fundamental where one is given, it was 3.3% off on average and 12% at worst, and its changes between defects in one host were 15% off, with the right sign in all 61 that were over 3%. Ten of those stretches have only a harmonic value, which was 5% too high on average. With the same anharmonic shifts, HSE06 was about 4% off (mostly too high), PBEsol 6% (mostly too low) and RPBE 3%. For modes of heavier atoms, r²SCAN passed a check against 45 measured lines in semiconductors, with none in an oxide. It found no mode for one. Its harmonic values of the rest were 2.0% off on average and 9% at worst, and its changes between defects in one host were 8% off, with the right sign in 269 of the 270 that were over 3%. HSE06 was about 2% off, and PBEsol and RPBE 3 to 4% too low. Over both H and heavier atoms, 45 isotope shifts were 4.6% off. Most of the measured lines were read in abstracts, reviews and tables, and no mode in a gap of the host's bands was among them.", "known_error": "No larger cell was tried in this host. In silicon, a cell of this size with this k-mesh mostly gave wavenumbers up to 3% lower than one of 216 sites, and another structure for H beside Pt or Ag. Harder PAW files at 950 eV changed 115 defects' modes by 0.5% on average and 7% at most. Moving every atom changed three defects' by at most 0.2%. A mode near a band's edge can count as local in one cell and not in another, and one can be missed if it's weakly localised, above all in a gap, or if it lies mostly on a displaced neighbour. Under 1,000 cm⁻¹ HSE06's values, which come from its forces, are now and then rough. ", "definitions": "A local mode here lies outside the perfect crystal's phonon bands (over 1% above their top, or in a gap and 2.5% clear of them), and has at least 30% of its kinetic energy on the light atoms and their neighbours. The defect's other atoms may have modes of their own, which are given apart, and only where they were calculated and lie over 2% above the bands. The point group is that of the atoms within about 3 Å of the defect, to 0.05 Å. Modes that it makes degenerate are given as one, at their mean, since the cell's shape and its k-points can split them, and can lower the point group too. Wavenumbers are harmonic unless they're called anharmonic, and are for each element's commonest isotope. Whether a mode shows in infrared absorption or Raman scattering isn't calculated. A light atom's force constants and own wavenumbers are with every other atom held, along its three principal axes, and aren't lines of a spectrum. Its quartiles are those of the wavenumbers among which its kinetic energy along that axis is shared once all atoms move. Inside the host's bands these are rough, since they rest mostly on the perfect crystal's force constants, and are no sharp lines. A small v is a vacancy.", "structure_in_r²SCAN": {"shape": "One H lies between the sites, with 1 N at 1.03 Å and 4 In at 2.61 to 2.67 Å. One N lies 0.44 Å from a 4-fold site of P, with 1 H at 1.03 Å and 3 In at 2.26 Å. Those two atoms are 1.03 Å apart.", "point_group": "C3v", "atoms_Å": {"H#1": "0.000 0.000 0.000", "N#2": "-0.593 -0.593 0.593", "In#3": "0.935 -1.768 1.769", "In#4": "-1.768 -1.769 -0.936", "In#5": "-1.767 0.936 1.769", "In#6": "1.504 1.506 -1.506", "P#7": "-0.388 -3.303 3.302", "P#8": "-3.302 -3.303 0.387", "P#9": "-3.303 -0.388 3.302"}, "largest_force_left_eV/Å": 0.009}, "electrons_in_r²SCAN": {"net_spin_μB": 0, "least_gap_within_one_spin_at_the_k_point_eV": 1.65, "energies_of_other_net_spins_above_it_unrelaxed_with_64_sites_and_one_k_point_eV": {"2 μB": 1.63}}, "top_of_the_host's_phonon_bands_in_r²SCAN": "341 cm⁻¹, from the force constants of a perfect cell of 216 sites. Those lack the long-range field of the longest longitudinal optical waves, which may lie higher, or in a gap. Without that field a gap among the optical bands can also close, and a mode in it then isn't listed.", "local_modes": [{"r²SCAN_wavenumber_cm⁻¹": 3332, "degeneracy": 1, "lies": "876% above the host's phonon bands", "motion": "It mainly stretches N#2–H#1.", "shares_of_its_kinetic_energy": {"H#1": 0.94, "N#2": 0.06}, "moves_for_a_longest_of_1": {"H#1": "0.58 0.58 -0.58", "N#2": "-0.04 -0.04 0.04"}, "changes_of_bonds_with_those_moves": {"H#1–N#2": 1.07}, "direction_of_H#1's_move": "0° from a ⟨111⟩ direction", "isotopes_in_r²SCAN": [{"change": "D in place of H at H#1", "wavenumber_cm⁻¹": 2432, "shift_cm⁻¹": -900.2, "ratio_of_H's_to_D's": 1.37}, {"change": "¹⁵N in place of ¹⁴N at N#2", "wavenumber_cm⁻¹": 3325, "shift_cm⁻¹": -7.1}], "anharmonic_in_r²SCAN": {"fundamental_cm⁻¹": 3171, "change_from_the_harmonic_%": -4.8, "first_overtone_cm⁻¹": 6178, "fundamental_with_D_cm⁻¹": 2347, "ratio_of_H's_to_D's": 1.351, "change_in_N#2–H#1_in_Å_and_energy_in_eV": ["-0.264 2.562", "-0.132 0.451", "0.000 0.000", "0.132 0.253", "0.264 0.777", "0.396 1.359", "0.528 1.905"]}, "by_method_with_64_sites_and_one_k_point_cm⁻¹": {"r²SCAN": 3338, "HSE06": 3415, "PBEsol": 3248, "RPBE": 3286}, "methods'_range_as_%_of_their_mean": 5.0}, {"r²SCAN_wavenumber_cm⁻¹": 803, "degeneracy": 2, "split_in_this_cell_into_cm⁻¹": [804, 802], "lies": "135% above the host's phonon bands", "motion": "H#1 moves across its bond to N#2: a bend, or wag.", "shares_of_its_kinetic_energy": {"H#1": 0.92, "N#2": 0.08}, "isotopes_in_r²SCAN": [{"change": "D in place of H at H#1", "wavenumber_cm⁻¹": 599, "shift_cm⁻¹": -203.8, "ratio_of_H's_to_D's": 1.34}, {"change": "¹⁵N in place of ¹⁴N at N#2", "wavenumber_cm⁻¹": 801, "shift_cm⁻¹": -2.1}], "by_method_with_64_sites_and_one_k_point_cm⁻¹": {"r²SCAN": 808, "HSE06": 838, "PBEsol": 805, "RPBE": 792}, "methods'_range_as_%_of_their_mean": 5.8}, {"r²SCAN_wavenumber_cm⁻¹": 415, "degeneracy": 2, "split_in_this_cell_into_cm⁻¹": [416, 415], "lies": "22% above the host's phonon bands", "shares_of_its_kinetic_energy": {"N#2": 0.86, "H#1": 0.07}, "isotopes_in_r²SCAN": [{"change": "D in place of H at H#1", "wavenumber_cm⁻¹": 396, "shift_cm⁻¹": -19.3, "ratio_of_H's_to_D's": 1.049}, {"change": "¹⁵N in place of ¹⁴N at N#2", "wavenumber_cm⁻¹": 403, "shift_cm⁻¹": -12.0}], "by_method_with_64_sites_and_one_k_point_cm⁻¹": {"r²SCAN": 425, "HSE06": 420, "PBEsol": 405, "RPBE": 416}, "methods'_range_as_%_of_their_mean": 5.0}, {"r²SCAN_wavenumber_cm⁻¹": 358, "degeneracy": 1, "lies": "5% above the host's phonon bands, but so near them that the longest longitudinal optical waves, which the cell lacks, may reach it", "shares_of_its_kinetic_energy": {"N#2": 0.52, "P#7": 0.11, "P#9": 0.1, "P#8": 0.1, "H#1": 0.04}, "moves_for_a_longest_of_1": {"H#1": "0.51 0.59 -0.59", "N#2": "0.54 0.60 -0.59", "P#7": "0.18 -0.17 0.17", "P#8": "-0.17 -0.16 -0.19", "P#9": "-0.17 0.19 0.17"}, "changes_of_bonds_with_those_moves": {"N#2–In#3": 0.3, "N#2–In#4": 0.23, "N#2–In#5": 0.21}, "direction_of_N#2's_move": "3° from a ⟨111⟩ direction", "isotopes_in_r²SCAN": [{"change": "D in place of H at H#1", "wavenumber_cm⁻¹": 352, "shift_cm⁻¹": -5.4, "ratio_of_H's_to_D's": 1.015}, {"change": "¹⁵N in place of ¹⁴N at N#2", "wavenumber_cm⁻¹": 352, "shift_cm⁻¹": -5.5}]}], "light_atoms_in_r²SCAN": [{"atom": "H#1", "neighbours_Å": {"N#2": 1.028}, "principal_axes": [{"axis": "-0.58 -0.58 0.58", "force_constant_eV/Å²": 38.5, "own_wavenumber_cm⁻¹": 3225, "quartiles_cm⁻¹": [3330, 3330, 3330]}, {"axis": "-0.70 0.71 0.01", "force_constant_eV/Å²": 2.24, "own_wavenumber_cm⁻¹": 778, "quartiles_cm⁻¹": [800, 800, 800]}, {"axis": "0.41 0.40 0.82", "force_constant_eV/Å²": 2.23, "own_wavenumber_cm⁻¹": 776, "quartiles_cm⁻¹": [800, 800, 800]}], "harmonic_zero_point_energy_saved_by_D_meV": 84}, {"atom": "N#2", "neighbours_Å": {"H#1": 1.028, "In#3": 2.258, "In#4": 2.259, "In#5": 2.259}, "principal_axes": [{"axis": "-0.58 -0.58 0.58", "force_constant_eV/Å²": 41.9, "own_wavenumber_cm⁻¹": 902, "quartiles_cm⁻¹": [330, 360, 360]}, {"axis": "-0.73 0.05 -0.68", "force_constant_eV/Å²": 10.4, "own_wavenumber_cm⁻¹": 449, "quartiles_cm⁻¹": [420, 420, 420]}, {"axis": "-0.36 0.81 0.45", "force_constant_eV/Å²": 10.3, "own_wavenumber_cm⁻¹": 447, "quartiles_cm⁻¹": [410, 410, 410]}]}], "bonds_by_method_with_64_sites_and_one_k_point_Å": {"H#1–N#2": {"r²SCAN": 1.027, "HSE06": 1.023, "PBEsol": 1.038, "RPBE": 1.032}}, "host_crystal": {"primitive_cell_Å": ["2.9534 -2.9534 0.0000", "-2.9534 0.0000 -2.9533", "2.9534 2.9534 0.0000"], "supercell_matrices": {"64 sites": [[-2, -4, -2], [-2, 0, 2], [-2, 0, -2]]}}, "run_times": ["r²SCAN relaxation, force constants and local modes, in VASP, in the small cell, on a 2×2×2 k-mesh (65 atoms): 6,762 s on 32 vCPUs (AMD EPYC).", "r²SCAN relaxation and displacements, in VASP, in the small cell (65 atoms): 1,694 s on 16 vCPUs (AMD EPYC).", "HSE06 relaxation and displacements, in VASP, in the small cell (65 atoms): 3,963 s on 32 vCPUs (AMD EPYC).", "PBEsol relaxation and displacements, in VASP, in the small cell (65 atoms): 775 s on 16 vCPUs (AMD EPYC).", "RPBE relaxation and displacements, in VASP, in the small cell (65 atoms): 695 s on 16 vCPUs (Intel Xeon).", "r²SCAN single point at another spin, in VASP, in the small cell (65 atoms): 209 s on 16 vCPUs (AMD EPYC)."]}